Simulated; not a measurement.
{"material": "P6/mmm YSi₂(10-10) on Pnma PbCl₂(100)", "family": "metals on semiconductors and insulators", "design": {"substrate": "PbCl2", "film": "YSi2 P6/mmm", "fit": 1}, "method": "One abrupt interface between two stoichiometric slabs in vacuum, at 0 K, with the film strained to the substrate. Indices are on the axes of each space group's standard setting. Each crystal was relaxed beforehand in r²SCAN+rVV10 in VASP. The learned potential PET-MAD ranked its faces and endings, and with D3 chose the arrangement, and but for magnetic metals and some other magnets set the film's thinning and inner displacements and each slab's far face, which DFT holds as they are. r²SCAN+rVV10 in our DFT code (PAW, 480 eV, dipole correction) relaxed up to 6 Å on each side of the interface, and the same atoms of each slab alone, for up to three pairs of endings. The values are those of the pair with the highest work of separation less the cost of its two cuts, which is the potential's less what the bare slabs gain in DFT. Band edges are those of the unstrained bulk crystals in HSE06, plus any spin–orbit shift, lined up by the atoms' potentials in each slab's middle, and followed to the interface along any field there. The spin–orbit shifts of PbCl₂ are HSE06's own, on that build. They're how far the whole zone's edges move, against the mean potential, when the coupling is turned on.", "check_against_measurements": {"summary": "The barriers were compared with published measurements on 249 pairs, whatever face was measured and with a pair's two barriers related by its measured gap, and were 0.45 eV off for electrons and 0.53 for holes (root mean square), with the largest misses on wide gaps. Their differences between two substrates under one metal beat predicting none, though for electrons only narrowly without the gaps of over 5 eV, but those between two metals on one substrate didn't: they were 0.44 eV off against 0.38, though 70% of those measured at 0.2 eV or more had the right sign. The works were compared with those of 62 pairs, mostly from liquid drops on ceramics or glass and then raised by 28% (the median by which the solid metals' calculated surface energies exceed their liquids' measured surface tensions), and were 0.76 J/m² too high on average, most of all on nitrides, SiC and diamond, and their differences were worse than predicting none (1.04 against 0.54 J/m²). The dipole is unchecked. Where two metals' barriers were calculated to differ by 0.65 eV or more, the measured difference was typically a third of that, so a ranking of metals is the calculation's, and may not hold in real contacts. The 25 electron barriers that were calculated at 0.6 eV or less, with 1.5 eV or more for holes, were 0.5 eV too low on average. About a fifth of the library was added after this comparison: most of its magnets, ordered alloys and semimetals, every crystal of over 24 atoms, and those with Pr, Nd or a noble gas. Eleven electron barriers with those metals, seven of them Cr's, were then 0.77 eV off, or 0.43 without Cr on BN, which was 2.2 eV too low. Three more were stopped unfinished.", "properties": {"electron barrier": {"bar": "missed, with an error in a change of substrate of 0.63 eV, against a bar of 0.40 and 1.31 for predicting no change", "least_change_taken_as_resolved": "0.65 eV"}, "hole barrier": {"bar": "missed, with an error in a change of substrate of 0.80 eV, against a bar of 0.40 and 1.71 for predicting no change", "least_change_taken_as_resolved": "0.8 eV"}}, "failed": {"a barrier's change between two metals on one substrate": "an error of 0.44 eV, against a bar of 0.40 and 0.38 for predicting no change", "work of separation": "an error in a change of 1.04 J/m², against a bar of 0.45 and 0.54 for predicting no change"}}, "warnings": ["Nothing tests how far the two crystals would react in time, or whether this interface could be grown. Other faces, endings or oxygen contents can give very different values."], "caution": "Some of these results are doubtful; see the notes after them.", "substrate": {"formula": "PbCl2", "space_group": "Pnma", "lattice_lengths_A": [7.567, 4.524, 9.055], "face": "(100)", "cells_in_the_ending": 1, "outer_planes_before_relaxing": "Cl, Cl at 1.2 Å, Pb₂ at 2.1 Å, Cl at 2.9 Å", "on_the_relaxed_bare_face": "each element's outermost atom lies at a depth of 0.0 Å for Cl and 1.6 Å for Pb", "hse06_gap_eV": 4.14, "r2scan_rvv10_gap_without_spin_orbit_coupling_eV": 4.26, "spin_orbit_coupling_included": true, "bare_ionisation_energy_eV": 8.23, "bare_electron_affinity_eV": 4.09}, "film": {"formula": "YSi2", "space_group": "P6/mmm", "lattice_lengths_A": [4.067, 4.067, 3.975], "face": "(10-10)", "cells_in_the_ending": 1, "outer_planes_before_relaxing": "Si, Y at 1.2 Å, Si at 2.3 Å", "on_the_relaxed_bare_face": "each element's outermost atom lies at a depth of 0.0 Å for Si and 1.1 Å for Y", "note": "The lattice lengths are the unstrained crystal's, and the bare levels the strained film's.", "bare_work_function_eV": 4.58}, "fit": "5 cells of YSi₂(10-10) on 2 of PbCl₂(100), with [1-21-6] along [010], in 81.9 Å² and 120 atoms; the film is strained by +1.8% and −0.4% in the plane and −0.1% along its normal", "values": {"electron_barrier_eV": 0.68, "hole_barrier_eV": 3.46, "work_of_separation_J_per_m2": 0.48, "shortest_distance_across_A": 2.79, "interface_dipole_eV": -0.2}, "standard_errors": {}, "definitions": {"electron_barrier_eV": "The substrate's conduction edge less the Fermi level.", "hole_barrier_eV": "The Fermi level less the substrate's valence edge.", "work_of_separation_J_per_m2": "The energy to part the interface into two relaxed slabs, with the film still strained.", "shortest_distance_across_A": "The shortest distance between an atom of the substrate and one of the film.", "interface_dipole_eV": "How far joining raises the film's levels against the substrate's, from where a common vacuum level puts them."}, "search": ["the learned potential PET-MAD, with D3's dispersion, relaxed 32 placings of 2 pairs of endings, and has a work of separation of 0.45 J/m² for this one", "PbCl₂ ends, before relaxing and in one cell of its face, in Cl, Cl at 1.2 Å, Pb₂ at 2.1 Å, Cl at 2.9 Å", "YSi₂ ends, before relaxing and in one cell of its face, in Si, Y at 1.2 Å, Si at 2.3 Å"], "other_endings": ["in the same DFT with PbCl₂ ending in Cl, Pb at 0.9 Å, Cl at 2.5 Å, Cl at 2.9 Å (the cut goes through a plane of Pb₂, and leaves it partly filled, with Pb), which ranks 0.17 J/m² behind: electron barrier 1.20 eV, hole barrier 2.94 eV, dipole −0.30 eV and work of separation 0.30 J/m², with a bare ionisation energy of 7.82 eV for PbCl₂ and Y–Cl nearest across (its joined cell's furthest atom, of Cl, moved 1.39 Å; less sure, for a rearranged joined cell and the start of a reaction or of mixing)"], "bonding": "shortest distance across 2.79 Å (Y–Cl, the film's atom first); contacts within 1.17 times their covalent radii and 0.7 Å of both atoms' shortest: Y–Cl 4.9 per nm² at 2.79–3.08 Å, Si–Pb 2.4 per nm² at 2.90–2.99 Å", "structure": {"cell_A": [[9.048, 0.0, 0.0], [0.0, 9.055, 0.0], [0.0, 0.0, 48.0]], "symbols": "Cl Cl Pb Pb Cl Cl Cl Cl Pb Pb Cl Cl Cl Cl Pb Pb Cl Cl Cl Cl Pb Pb Cl Cl Cl Cl Pb Pb Cl Cl Cl Cl Pb Pb Cl Cl Cl Cl Pb Pb Cl Cl Cl Cl Pb Pb Cl Cl Cl Cl Pb Pb Cl Cl Cl Cl Pb Pb Cl Cl Si Y Si Si Y Si Si Y Si Si Y Si Si Y Si Si Y Si Si Y Si Si Y Si Si Y Si Si Y Si Si Y Si Si Y Si Si Y Si Si Y Si Si Y Si Si Y Si Si Y Si Si Y Si Si Y Si Si Y Si", "substrate_atoms": 60, "positions_from_the_learned_potential_A": [[3.4, 5.97, 7.41], [1.14, 8.73, 8.26], [1.15, 5.9, 9.08], [3.39, 0.97, 9.53], [3.39, 3.81, 10.06], [3.39, 7.61, 11.02], [1.13, 1.46, 11.43], [1.13, 5.22, 12.31], [1.13, 8.18, 13.02], [3.39, 3.65, 13.2], [3.39, 0.68, 13.93], [3.39, 6.0, 14.84], [1.13, 3.06, 15.17], [1.13, 8.38, 16.08], [1.13, 5.4, 16.81], [3.39, 0.88, 16.99], [3.39, 3.85, 17.71], [3.39, 7.59, 18.62], [1.13, 1.47, 18.95], [1.13, 5.21, 19.86], [1.13, 8.18, 20.59], [3.42, 3.65, 20.71], [3.48, 0.66, 21.54], [3.47, 6.08, 22.31], [1.26, 3.03, 22.73], [1.37, 8.43, 23.72], [1.22, 5.64, 24.0], [3.32, 1.49, 24.38], [3.16, 4.57, 25.75], [1.04, 1.66, 26.03], [7.92, 5.97, 7.41], [5.66, 8.73, 8.26], [5.68, 5.9, 9.08], [7.91, 0.97, 9.53], [7.92, 3.81, 10.06], [7.92, 7.61, 11.02], [5.66, 1.46, 11.43], [5.65, 5.22, 12.31], [5.66, 8.18, 13.02], [7.92, 3.65, 13.2], [7.92, 0.68, 13.93], [7.92, 6.0, 14.84], [5.66, 3.06, 15.17], [5.66, 8.38, 16.08], [5.66, 5.4, 16.81], [7.92, 0.88, 16.99], [7.92, 3.85, 17.71], [7.92, 7.59, 18.62], [5.66, 1.47, 18.95], [5.66, 5.21, 19.86], [5.66, 8.18, 20.59], [7.86, 3.64, 20.7], [7.82, 0.61, 21.7], [7.83, 6.0, 22.4], [5.47, 3.16, 22.77], [5.07, 8.37, 24.85], [5.72, 5.44, 24.81], [7.78, 0.44, 25.01], [8.26, 6.7, 25.89], [6.67, 3.03, 25.89], [8.4, 2.18, 40.59], [0.26, 8.53, 39.5], [6.59, 7.62, 38.31], [7.5, 0.37, 37.11], [8.4, 6.71, 35.91], [7.49, 0.38, 34.8], [8.4, 2.19, 33.63], [0.25, 8.53, 32.51], [6.61, 7.6, 31.31], [7.5, 0.39, 30.13], [8.42, 6.73, 28.76], [7.39, 0.36, 27.89], [1.16, 5.8, 40.59], [2.07, 3.09, 39.5], [8.4, 2.19, 38.31], [0.26, 3.99, 37.11], [1.16, 1.28, 35.91], [0.26, 4.0, 34.8], [1.16, 5.81, 33.63], [2.07, 3.09, 32.51], [8.4, 2.2, 31.32], [0.26, 4.03, 30.17], [1.14, 1.29, 28.78], [0.26, 4.02, 27.92], [2.97, 0.37, 40.59], [3.88, 6.71, 39.5], [1.16, 5.81, 38.31], [2.07, 7.62, 37.11], [2.97, 4.9, 35.91], [2.06, 7.62, 34.8], [2.97, 0.38, 33.63], [3.88, 6.71, 32.51], [1.18, 5.82, 31.33], [2.05, 7.62, 30.11], [2.96, 4.87, 28.74], [2.1, 7.63, 27.85], [4.78, 3.99, 40.59], [5.68, 1.28, 39.5], [2.97, 0.38, 38.31], [3.88, 2.18, 37.11], [4.78, 8.52, 35.91], [3.87, 2.19, 34.8], [4.78, 4.0, 33.63], [5.68, 1.28, 32.52], [2.96, 0.37, 31.32], [3.86, 2.18, 30.13], [4.76, 8.52, 28.94], [3.9, 2.13, 27.88], [6.59, 7.61, 40.59], [7.49, 4.9, 39.5], [4.78, 4.0, 38.31], [5.69, 5.81, 37.11], [6.59, 3.09, 35.91], [5.68, 5.81, 34.8], [6.59, 7.62, 33.63], [7.49, 4.91, 32.52], [4.78, 3.98, 31.31], [5.69, 5.79, 30.11], [6.6, 3.13, 28.74], [5.66, 5.88, 27.86]], "relaxed_positions_A": [[3.4, 5.97, 7.41], [1.14, 8.73, 8.26], [1.15, 5.9, 9.08], [3.39, 0.97, 9.53], [3.39, 3.81, 10.06], [3.39, 7.61, 11.02], [1.13, 1.46, 11.43], [1.13, 5.22, 12.31], [1.13, 8.18, 13.02], [3.39, 3.65, 13.2], [3.39, 0.68, 13.93], [3.39, 6.0, 14.84], [1.13, 3.06, 15.17], [1.13, 8.38, 16.08], [1.13, 5.4, 16.81], [3.39, 0.88, 16.99], [3.39, 3.85, 17.71], [3.39, 7.59, 18.62], [1.13, 1.47, 18.95], [1.13, 5.21, 19.86], [1.13, 8.18, 20.59], [3.43, 3.67, 20.75], [3.48, 0.67, 21.52], [3.46, 6.09, 22.3], [1.22, 3.05, 22.72], [1.38, 8.47, 23.68], [1.21, 5.68, 24.0], [3.36, 1.52, 24.41], [3.16, 4.56, 25.72], [1.06, 1.64, 26.02], [7.92, 5.97, 7.41], [5.66, 8.73, 8.26], [5.68, 5.9, 9.08], [7.91, 0.97, 9.53], [7.92, 3.81, 10.06], [7.92, 7.61, 11.02], [5.66, 1.46, 11.43], [5.65, 5.22, 12.31], [5.66, 8.18, 13.02], [7.92, 3.65, 13.2], [7.92, 0.68, 13.93], [7.92, 6.0, 14.84], [5.66, 3.06, 15.17], [5.66, 8.38, 16.08], [5.66, 5.4, 16.81], [7.92, 0.88, 16.99], [7.92, 3.85, 17.71], [7.92, 7.59, 18.62], [5.66, 1.47, 18.95], [5.66, 5.21, 19.86], [5.66, 8.18, 20.59], [7.86, 3.65, 20.8], [7.83, 0.61, 21.65], [7.84, 6.04, 22.37], [5.5, 3.15, 22.74], [5.07, 8.39, 24.75], [5.72, 5.47, 24.9], [7.8, 0.43, 25.01], [8.26, 6.71, 25.86], [6.66, 3.02, 25.87], [8.4, 2.18, 40.51], [0.26, 8.52, 39.42], [6.59, 7.62, 38.24], [7.5, 0.37, 37.04], [8.4, 6.71, 35.83], [7.5, 0.37, 34.73], [8.4, 2.18, 33.55], [0.25, 8.52, 32.44], [6.6, 7.6, 31.26], [7.53, 0.36, 30.1], [8.4, 6.71, 28.79], [7.35, 0.35, 27.88], [1.16, 5.8, 40.51], [2.07, 3.09, 39.42], [8.4, 2.19, 38.24], [0.26, 3.99, 37.04], [1.16, 1.28, 35.83], [0.26, 3.99, 34.73], [1.16, 5.81, 33.55], [2.06, 3.09, 32.45], [8.39, 2.21, 31.25], [0.27, 4.01, 30.1], [1.14, 1.29, 28.78], [0.25, 4.04, 27.87], [2.97, 0.37, 40.51], [3.88, 6.71, 39.42], [1.16, 5.81, 38.24], [2.07, 7.61, 37.04], [2.97, 4.9, 35.83], [2.07, 7.62, 34.73], [2.97, 0.37, 33.55], [3.88, 6.7, 32.45], [1.18, 5.81, 31.26], [2.03, 7.62, 30.05], [2.96, 4.88, 28.78], [2.12, 7.62, 27.8], [4.78, 3.99, 40.51], [5.69, 1.28, 39.42], [2.97, 0.37, 38.24], [3.88, 2.18, 37.04], [4.78, 8.52, 35.83], [3.88, 2.18, 34.73], [4.78, 3.99, 33.55], [5.68, 1.27, 32.46], [2.94, 0.36, 31.26], [3.83, 2.17, 30.07], [4.76, 8.51, 29.02], [3.93, 2.1, 27.83], [6.59, 7.61, 40.51], [7.5, 4.9, 39.42], [4.78, 4.0, 38.24], [5.69, 5.8, 37.04], [6.59, 3.09, 35.83], [5.69, 5.81, 34.73], [6.59, 7.62, 33.55], [7.49, 4.91, 32.46], [4.77, 3.97, 31.24], [5.69, 5.77, 30.08], [6.59, 3.11, 28.77], [5.63, 5.89, 27.85]], "largest_force_eV_per_A": 0.033}, "notes_on_the_results": {"known_limit": "No atom of PbCl₂ moved so far in the joined cell, so that slab may have rearranged differently there, or not at all. Against measurements of liquid metals on crystals with a gap, this method's works of separation did worse than predicting no change. They are those of ideal, clean faces, and can be many times the measured ones, above all on diamond, SiC and nitrides.", "warnings": ["The joined cell has rearranged, moving an atom of Cl in PbCl₂ by 2.9 Å, and another search could end elsewhere.", "Alone, the slab of PbCl₂ has rearranged, moving an atom of Cl by 3.6 Å, much as in the joined cell. Its bare levels are that slab's, and the work is measured against it.", "The comparison with measurements had no search of the whole zone, and took every spin–orbit shift from r²SCAN, so it doesn't test how the edges of PbCl₂ are found here."]}, "run_times": ["structure search with the learned potential PET-MAD and D3 (120 atoms): 258 s on 16 vCPUs (AMD EPYC).", "r²SCAN+rVV10 potentials and edges of a bulk crystal in our DFT code (12 atoms): 6 s on 16 vCPUs (AMD EPYC).", "HSE06 band edges of a bulk crystal in our DFT code (12 atoms): 9 s on 16 vCPUs (AMD EPYC).", "r²SCAN+rVV10 relaxation of a slab in our DFT code, 5 runs (60 to 120 atoms): 22 to 508 s each on 16 vCPUs (AMD EPYC, Intel Xeon).", "r²SCAN+rVV10 single point of a slab in our DFT code, 5 runs (60 to 120 atoms): 38 to 246 s each on 16 vCPUs (AMD EPYC, Intel Xeon).", "HSE06 band edges of PbCl₂, at listed points and over the zone, in our DFT code (12 atoms): 16 s on 16 vCPUs (AMD EPYC).", "HSE06 band edges of PbCl₂ over the zone, without and with spin–orbit coupling, each started from r²SCAN, in our DFT code (12 atoms): 79 s on 16 vCPUs (Intel Xeon)."]}